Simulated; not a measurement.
{"material": "R-3m Ba₃V₂O₈(0001) on P-3m1 GeSb₄Te₇(0001)", "family": "junctions of semiconductors and insulators", "design": {"substrate": "GeSb4Te7", "film": "Ba3V2O8", "fit": 1}, "method": "Our DFT code. r²SCAN+rVV10 with PAW at 480 eV and a dipole correction, on two stoichiometric slabs that meet at one interface, in vacuum. A metal's slab is about 12 Å thick, and another's about 18 to 22 Å, or less in the densest crystals. The learned potential PET-MAD, with D3, thins the strained film, relaxes each slab's far face, and searches the placings of a few stored endings. It moves a magnetic metal, and some other magnets, only as a whole, and those thin as a usual metal does. For up to three pairs of endings, DFT then relaxes up to 6 Å on each side of the interface, with the rest of the film rigid, and the same atoms of each slab alone. The values are those of the pair with the highest work of separation less the cost of its two cuts, which is the potential's less what the bare slabs gain in DFT. Band edges are the unstrained bulk crystals' in HSE06, plus spin–orbit shifts from r²SCAN in VASP where an element is as heavy as Cu (in a magnet, only with Se, Br, Te or I). They are lined up by the atoms' potentials in each slab's middle, and followed to the interface along any field there. Where a metal's carriers enter r²SCAN's own bands, they are read just behind the relaxed atoms. The crystals were relaxed once beforehand in VASP's r²SCAN+rVV10, and PET-MAD ranked their faces.", "check_against_measurements": {"summary": "The valence offsets were compared with published measurements on 103 pairs, whatever face was measured, and the conduction offsets on 40, many of them derived from measured gaps. They were 0.91 and 0.93 eV off (root mean square). Half of the valence offsets were within 0.38 eV, but 19 missed by over 1 eV, and the worst by 3.9 eV. Sorted afterwards, those with a face that is said to be made neutral by a partly filled plane, or with a warning of a field, did no better than predicting no change, and those with a gap of over 6 eV were about 1.2 eV off. The work and the dipole are unchecked. About a fifth of the library was added after this comparison: most of its magnets, ordered alloys and semimetals, every crystal of over 24 atoms, and those with Pr, Nd or a noble gas.", "properties": {"valence offset": {"bar": "missed, with a mean error in a change of 0.92 eV, against a bar of 0.35 and 1.76 for predicting no change", "least_change_taken_as_resolved": "0.95 eV"}, "conduction offset": {"bar": "missed, with a mean error in a change of 0.70 eV, against a bar of 0.35 and 1.42 for predicting no change", "least_change_taken_as_resolved": "0.95 eV"}}}, "known_limit": "Our DFT code often warns that a k-mesh, which is shifted off Γ, lacks the crystal's symmetry. For 107 bulk crystals with that warning, the HSE06 gaps were within 0.1 eV of VASP's. Its effect on the slabs is untested.", "no_result": "The band edges of bulk GeSb₄Te₇ couldn't be calculated, so no DFT was run on the interface. The electrons did not reach self-consistency.", "run_times": ["r²SCAN+rVV10 potentials and edges of a bulk crystal in our DFT code, 2 runs (12 to 13 atoms): 6 to 17 s each on 16 vCPUs (AMD EPYC).", "HSE06 band edges of a bulk crystal in our DFT code, 2 runs (12 to 13 atoms): 21 to 36 s each on 16 vCPUs (AMD EPYC).", "structure search with the learned potential PET-MAD and D3 (240 atoms): 661 s on 16 vCPUs (AMD EPYC)."]}